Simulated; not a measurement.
{"series": "added HX (2.3 per nm², or 1/2 for each (1×1) cell of the unreconstructed face), on bare rutile SnO₂(110)", "what_changes": "the halogen X", "about": "These values are gathered from the members' own records, and the series may have further members that aren't given here. A pair of members is compared in the methods that have both. The methods disagree on it if two put it in opposite orders, each by more than any stated margin, and it's otherwise too close to tell if one is within that margin. Signs are counted likewise. A percentage is null where the mean size is within the margin. Agreement between methods doesn't show that they're right.", "quantities": [{"quantity": "the mean energy of HX(g) → HX(surface, split or whole), in eV", "methods_and_checks": ["r²SCAN+rVV10, on the lowest structures that a search on learned potentials and DFT's relaxations found. A mean or a change counts from the starting surface. RPBE, rev-vdW-DF2 and HSE06 are single points on the r²SCAN+rVV10 structures and lattice, and of those only rev-vdW-DF2 has dispersion. The cell keeps the untreated lattice, so a modified layer can be strained. Energies have no zero-point, thermal or spin–orbit terms, and none is a barrier. These values haven't been checked against measurements."], "members": [{"member": "F", "note": "The added atoms lie on the surface, and break none of its back bonds. Still whole: 0 of the 3 HF.", "r²SCAN+rVV10": -2.29, "RPBE": -1.48, "rev-vdW-DF2": -1.93, "HSE06": -1.99}, {"member": "Cl", "note": "The added atoms lie on the surface, and break none of its back bonds. Still whole: 0 of the 3 HCl.", "r²SCAN+rVV10": -2.46, "RPBE": -1.53, "rev-vdW-DF2": -2.11, "HSE06": -2.15}, {"member": "Br", "note": "The added atoms lie on the surface, and break none of its back bonds. Still whole: 0 of the 3 HBr.", "r²SCAN+rVV10": -2.59, "RPBE": -1.62, "rev-vdW-DF2": -2.24, "HSE06": -2.26}], "agreement": {"margin": 0.03, "all methods": {"on_each_member's_sign": {"agree": 3, "disagree": 0}, "on_each_pair's_order": {"agree": 3, "disagree": 0}}, "RPBE against r²SCAN+rVV10": {"on_each_member's_sign": {"agree": 3, "disagree": 0}, "on_each_pair's_order": {"agree": 3, "disagree": 0}, "mean_difference": 0.903, "mean_absolute_difference_as_percent_of_the_mean_size": 36.9, "mean_absolute_difference_in_changes_between_members_as_percent_of_their_mean_size": 53.3}, "rev-vdW-DF2 against r²SCAN+rVV10": {"on_each_member's_sign": {"agree": 3, "disagree": 0}, "on_each_pair's_order": {"agree": 3, "disagree": 0}, "mean_difference": 0.353, "mean_absolute_difference_as_percent_of_the_mean_size": 14.4, "mean_absolute_difference_in_changes_between_members_as_percent_of_their_mean_size": 3.3}, "HSE06 against r²SCAN+rVV10": {"on_each_member's_sign": {"agree": 3, "disagree": 0}, "on_each_pair's_order": {"agree": 3, "disagree": 0}, "mean_difference": 0.313, "mean_absolute_difference_as_percent_of_the_mean_size": 12.8, "mean_absolute_difference_in_changes_between_members_as_percent_of_their_mean_size": 10.0}}}, {"quantity": "the rise of the vacuum level over the slab's inside, in eV", "methods_and_checks": ["r²SCAN+rVV10, on the lowest structures that a search on learned potentials and DFT's relaxations found. A mean or a change counts from the starting surface. RPBE, rev-vdW-DF2 and HSE06 are single points on the r²SCAN+rVV10 structures and lattice, and of those only rev-vdW-DF2 has dispersion. The cell keeps the untreated lattice, so a modified layer can be strained. Energies have no zero-point, thermal or spin–orbit terms, and none is a barrier. These values haven't been checked against measurements."], "members": [{"member": "F", "r²SCAN+rVV10": 0.11, "RPBE": 0.17, "rev-vdW-DF2": 0.14, "HSE06": 0.11}, {"member": "Cl", "r²SCAN+rVV10": 0.02, "RPBE": 0.1, "rev-vdW-DF2": 0.03, "HSE06": 0.0}, {"member": "Br", "r²SCAN+rVV10": -0.09, "RPBE": -0.02, "rev-vdW-DF2": -0.11, "HSE06": -0.11}], "agreement": {"margin": 0.03, "all methods": {"on_each_member's_sign": {"agree": 1, "disagree": 0, "too_close_to_tell": 2}, "on_each_pair's_order": {"agree": 3, "disagree": 0}}, "RPBE against r²SCAN+rVV10": {"on_each_member's_sign": {"agree": 1, "disagree": 0, "too_close_to_tell": 2}, "on_each_pair's_order": {"agree": 3, "disagree": 0}, "mean_difference": 0.07, "mean_absolute_difference_as_percent_of_the_mean_size": 95.5, "mean_absolute_difference_in_changes_between_members_as_percent_of_their_mean_size": 10.0}, "rev-vdW-DF2 against r²SCAN+rVV10": {"on_each_member's_sign": {"agree": 2, "disagree": 0, "too_close_to_tell": 1}, "on_each_pair's_order": {"agree": 3, "disagree": 0}, "mean_difference": 0.00667, "mean_absolute_difference_as_percent_of_the_mean_size": 27.3, "mean_absolute_difference_in_changes_between_members_as_percent_of_their_mean_size": 25.0}, "HSE06 against r²SCAN+rVV10": {"on_each_member's_sign": {"agree": 2, "disagree": 0, "too_close_to_tell": 1}, "on_each_pair's_order": {"agree": 3, "disagree": 0}, "mean_difference": -0.0133, "mean_absolute_difference_as_percent_of_the_mean_size": 18.2, "mean_absolute_difference_in_changes_between_members_as_percent_of_their_mean_size": 10.0}}}, {"quantity": "the energy to take off H₂O(g), in eV", "methods_and_checks": ["r²SCAN+rVV10. Each value is one local removal from the lowest structure that a search found, with ligands from within 5 Å. What stays behind was only relaxed, so a value is an upper bound, and can jump by several eV between members with the atom that was within reach and how well its hole heals. All the methods share those structures, so their agreement doesn't make such a jump a trend in etching. None has been checked against a measurement. RPBE, rev-vdW-DF2 and HSE06 are single points on the r²SCAN+rVV10 structures and lattice, and of those only rev-vdW-DF2 has dispersion. The cell keeps the untreated lattice, so a modified layer can be strained. Energies have no zero-point, thermal or spin–orbit terms, and none is a barrier."], "members": [{"member": "F", "note": "Bonds cut: 2 Sn–O and 2 O–H. It had none of its 2 ligands, and took 2 from other atoms.", "r²SCAN+rVV10": 3.89, "RPBE": 2.77, "rev-vdW-DF2": 3.46, "HSE06": 3.47}, {"member": "Cl", "note": "Bonds cut: 2 Sn–O and 2 O–H. It had none of its 2 ligands, and took 2 from other atoms.", "r²SCAN+rVV10": 3.83, "RPBE": 2.71, "rev-vdW-DF2": 3.37, "HSE06": 3.43}, {"member": "Br", "note": "Bonds cut: 2 Sn–O and 2 O–H. It had none of its 2 ligands, and took 2 from other atoms.", "r²SCAN+rVV10": 3.82, "RPBE": 2.69, "rev-vdW-DF2": 3.34, "HSE06": 3.42}], "agreement": {"margin": 0.03, "all methods": {"on_each_member's_sign": {"agree": 3, "disagree": 0}, "on_each_pair's_order": {"agree": 2, "disagree": 0, "too_close_to_tell": 1}}, "RPBE against r²SCAN+rVV10": {"on_each_member's_sign": {"agree": 3, "disagree": 0}, "on_each_pair's_order": {"agree": 2, "disagree": 0, "too_close_to_tell": 1}, "mean_difference": -1.12, "mean_absolute_difference_as_percent_of_the_mean_size": 29.2, "mean_absolute_difference_in_changes_between_members_as_percent_of_their_mean_size": 14.3}, "rev-vdW-DF2 against r²SCAN+rVV10": {"on_each_member's_sign": {"agree": 3, "disagree": 0}, "on_each_pair's_order": {"agree": 2, "disagree": 0, "too_close_to_tell": 1}, "mean_difference": -0.457, "mean_absolute_difference_as_percent_of_the_mean_size": 11.9, "mean_absolute_difference_in_changes_between_members_as_percent_of_their_mean_size": 71.4}, "HSE06 against r²SCAN+rVV10": {"on_each_member's_sign": {"agree": 3, "disagree": 0}, "on_each_pair's_order": {"agree": 2, "disagree": 0, "too_close_to_tell": 1}, "mean_difference": -0.407, "mean_absolute_difference_as_percent_of_the_mean_size": 10.6, "mean_absolute_difference_in_changes_between_members_as_percent_of_their_mean_size": 28.6}}}]}